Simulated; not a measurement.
{"property": "local vibrational modes of a defect", "host": "α-Al₂O₃", "formula": "Al2O3", "defect": "C on a site of O paired with Ga on a site of Al", "symbol": "C_O–Ga_Al", "charge": "-2", "space_group_of_the_host": "R-3c", "series": ["Local modes of C on a site of O paired with another defect, in α-Al₂O₃", "Local modes of C_O–Ga_Al in α-Al₂O₃, by charge", "Local modes of C_O–Ga_Al(-2) across hosts"], "method": "Every value is calculated by DFT, and not measured, in the plane-wave PAW program VASP 6.6.1, and is in the meta-GGA r²SCAN unless it's under another method's name. The cell has 80 sites, on the lattice of r²SCAN in our DFT code, with one mean-value k-point, a cutoff of 500 eV and the PAW files Al, C_GW_new, Ga_d_GW and O_GW_new. Its charge has a uniform background, and its forces no correction for that. Each run began with a rough one in PBEsol, from neutral atoms, whose mismatch in charge can set off a BRMIX warning there. The form and spin that it starts from were the lowest at this charge in HSE06, in a search of many sites, shapes and spins in our DFT code, on an earlier build, in which this charge is stable for some Fermi levels. That leaves out states whose carrier spreads into the host's bands. Such a search misses a lower form in about 4% of cases. r²SCAN relaxed that start, and moved the light atom (C#1) by ±0.02 Å along three axes. The other force constants began as the perfect supercell's in r²SCAN, with guessed springs for new bonds. Those that a local mode needs were then calculated, by further moves along it, until at least 95% of it lay along calculated moves. That analysis is by our own code. To compare methods, the screened hybrid HSE06 and the GGAs PBEsol and RPBE were each set to relax the defect in that cell, and to move it there along the highest of those modes, up to three (only the highest of a degenerate set), allowing for a small change in their shape. All keep that one lattice. Each method's own would change its values. There is no dispersion term, spin–orbit coupling, temperature or zero-point expansion of the lattice.", "lab_check": "For modes of heavier atoms, r²SCAN passed a check against 45 measured lines in semiconductors, with none in an oxide. It found no mode for one. Its harmonic values of the rest were 2.0% off on average and 9% at worst, and its changes between defects in one host were 8% off, with the right sign in 269 of the 270 that were over 3%. HSE06 was about 2% off, and PBEsol and RPBE 3 to 4% too low. Over both H and heavier atoms, 45 isotope shifts were 4.6% off. Most of the measured lines were read in abstracts, reviews and tables, and no mode in a gap of the host's bands was among them.", "known_error": "In 95 defects in oxides, nitrides and other crystals with wide gaps, a cell of about twice this size changed local modes by 0.5% on average and 2.6% at most, but for one that relaxed otherwise. A 2×2×2 k-mesh changed those of about 120 defects by 0.2% on average and 3% at most. Harder PAW files at 950 eV changed 115 defects' modes by 0.5% on average and 7% at most. Moving every atom changed three defects' by at most 0.2%. A mode near a band's edge can count as local in one cell and not in another, and one can be missed if it's weakly localised, above all in a gap, or if it lies mostly on a displaced neighbour. Under 1,000 cm⁻¹ HSE06's values, which come from its forces, are now and then rough. ", "definitions": "A local mode here lies outside the perfect crystal's phonon bands (over 1% above their top, or in a gap and 2.5% clear of them), and has at least 30% of its kinetic energy on the light atoms and their neighbours. The defect's other atoms may have modes of their own, which are given apart, and only where they were calculated and lie over 2% above the bands. The point group is that of the atoms within about 3 Å of the defect, to 0.05 Å. Modes that it makes degenerate are given as one, at their mean, since the cell's shape and its k-points can split them, and can lower the point group too. Wavenumbers are harmonic unless they're called anharmonic, and are for each element's commonest isotope. Whether a mode shows in infrared absorption or Raman scattering isn't calculated. A light atom's force constants and own wavenumbers are with every other atom held, along its three principal axes, and aren't lines of a spectrum. Its quartiles are those of the wavenumbers among which its kinetic energy along that axis is shared once all atoms move. Inside the host's bands these are rough, since they rest mostly on the perfect crystal's force constants, and are no sharp lines. A small v is a vacancy.", "notes": ["In the search r²SCAN preferred a somewhat different structure, so in r²SCAN this one may be metastable."], "structure_in_r²SCAN": {"shape": "One Al lies between the sites, with 3 O at 1.78 to 1.84 Å and 1 C at 1.98 Å. One C lies on a 4-fold site of O, with 1 Ga at 1.86 Å and 4 Al at 1.88 to 2.02 Å. One Ga lies on a 6-fold site of Al, with 1 C at 1.86 Å and 5 O at 1.90 to 2.26 Å. A 6-fold site of Al is empty, 1.43 Å from the Al, 3.25 Å from the C and 3.64 Å from the Ga.", "point_group": "C1", "atoms_Å": {"C#1": "0.000 0.000 0.000", "Ga#2": "1.785 -0.010 -0.512", "Al#3": "-0.615 1.376 1.121", "Al#4": "-0.579 -1.419 -1.207", "Al#5": "-0.543 1.229 -1.459", "Al#6": "-0.633 -1.317 1.391"}, "largest_force_left_eV/Å": 0.007}, "electrons_in_r²SCAN": {"net_spin_μB": 0, "least_gap_within_one_spin_at_the_k_point_eV": 5.82, "energies_of_other_net_spins_above_it_unrelaxed_eV": {"2 μB": 5.9}}, "top_of_the_host's_phonon_bands_in_r²SCAN": "877 cm⁻¹, from the force constants of a perfect cell of 190 sites. Those lack the long-range field of the longest longitudinal optical waves, which may lie higher, or in a gap. Without that field a gap among the optical bands can also close, and a mode in it then isn't listed.", "local_modes": [{"r²SCAN_wavenumber_cm⁻¹": 1009, "degeneracy": 1, "lies": "15% above the host's phonon bands", "shares_of_its_kinetic_energy": {"C#1": 0.83, "Al#3": 0.07}, "moves_for_a_longest_of_1": {"C#1": "0.59 -0.47 -0.65", "Ga#2": "-0.05 0.00 0.02", "Al#3": "-0.07 0.13 0.12", "Al#4": "0.00 0.05 0.05"}, "changes_of_bonds_with_those_moves": {"C#1–Ga#2": -0.81, "C#1–Al#3": 1.12, "C#1–Al#4": -0.64, "C#1–Al#6": 0.35}, "direction_of_C#1's_move": "50° from the c axis", "isotopes_in_r²SCAN": [{"change": "¹³C in place of ¹²C at C#1", "wavenumber_cm⁻¹": 976, "shift_cm⁻¹": -32.5}], "by_method_cm⁻¹": {"r²SCAN": 1009, "HSE06": 1004, "PBEsol": 990, "RPBE": 1001}, "methods'_range_as_%_of_their_mean": 1.9}, {"r²SCAN_wavenumber_cm⁻¹": 912, "degeneracy": 1, "lies": "4% above the host's phonon bands, but so near them that the longest longitudinal optical waves, which the cell lacks, may reach it", "shares_of_its_kinetic_energy": {"C#1": 0.72, "Al#3": 0.02, "Al#4": 0.02}, "moves_for_a_longest_of_1": {"C#1": "0.70 0.71 0.03", "Ga#2": "-0.07 -0.01 0.02", "Al#3": "-0.01 -0.10 -0.06", "Al#4": "-0.06 -0.09 -0.05", "Al#5": "-0.04 -0.05 0.03", "Al#6": "-0.03 -0.05 0.01"}, "changes_of_bonds_with_those_moves": {"C#1–Ga#2": -0.73, "C#1–Al#3": -0.42, "C#1–Al#4": 0.86, "C#1–Al#5": -0.26, "C#1–Al#6": 0.71}, "direction_of_C#1's_move": "88° from the c axis", "isotopes_in_r²SCAN": [{"change": "¹³C in place of ¹²C at C#1", "wavenumber_cm⁻¹": 888, "shift_cm⁻¹": -23.7}], "by_method_cm⁻¹": {"r²SCAN": 912, "HSE06": 909, "PBEsol": 887, "RPBE": 899}, "methods'_range_as_%_of_their_mean": 2.7}], "light_atoms_in_r²SCAN": [{"atom": "C#1", "neighbours_Å": {"Ga#2": 1.857, "Al#3": 1.878, "Al#4": 1.95, "Al#5": 1.984, "Al#6": 2.017}, "principal_axes": [{"axis": "-0.66 0.41 0.63", "force_constant_eV/Å²": 39.5, "own_wavenumber_cm⁻¹": 946, "quartiles_cm⁻¹": [1010, 1010, 1010]}, {"axis": "0.60 0.79 0.11", "force_constant_eV/Å²": 31.0, "own_wavenumber_cm⁻¹": 838, "quartiles_cm⁻¹": [810, 910, 910]}, {"axis": "0.46 -0.45 0.77", "force_constant_eV/Å²": 23.5, "own_wavenumber_cm⁻¹": 730, "quartiles_cm⁻¹": [670, 760, 840]}]}], "bonds_by_method_Å": {"C#1–Ga#2": {"r²SCAN": 1.857, "HSE06": 1.859, "PBEsol": 1.853, "RPBE": 1.854}}, "host_crystal": {"primitive_cell_Å": ["-4.7596 0.0000 0.0000", "2.3798 -4.1219 0.0000", "-2.3798 1.3740 4.3321"], "supercell_matrices": {"80 sites": [[-2, -2, 0], [-2, 0, 0], [0, 0, -2]]}}, "run_times": ["r²SCAN relaxation, force constants and local modes, in VASP, in the small cell (80 atoms): 1,698 s on 16 vCPUs (Intel Xeon).", "HSE06 relaxation and displacements, in VASP, in the small cell (80 atoms): 1,421 s on 16 vCPUs (AMD EPYC).", "PBEsol relaxation and displacements, in VASP, in the small cell (80 atoms): 268 s on 16 vCPUs (AMD EPYC).", "RPBE relaxation and displacements, in VASP, in the small cell (80 atoms): 223 s on 16 vCPUs (AMD EPYC).", "r²SCAN single point at another spin, in VASP, in the small cell (80 atoms): 124 s on 16 vCPUs (AMD EPYC)."]}